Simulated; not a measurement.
{"material": "R-3m NaYS₂(10-14) on I-4 Cu₂ZnSnSe₄(001)", "family": "junctions of semiconductors and insulators", "design": {"substrate": "Cu2ZnSnSe4", "film": "NaYS2", "fit": 1}, "method": "One abrupt interface between two stoichiometric slabs in vacuum, at 0 K, with the film strained to the substrate. Indices are on the axes of each space group's standard setting. Each crystal was relaxed beforehand in r²SCAN+rVV10 in VASP. The learned potential PET-MAD ranked its faces and endings, and with D3 chose the arrangement, and but for magnetic metals and some other magnets set the film's thinning and inner displacements and each slab's far face, which DFT holds as they are. r²SCAN+rVV10 in our DFT code (PAW, 480 eV, dipole correction) relaxed up to 6 Å on each side of the interface, and the same atoms of each slab alone, for up to three pairs of endings. The values are those of the pair whose joined cell has the lowest energy in that DFT, once their unlike far faces are allowed for. The joined cells have the same atoms, and what one far face costs more than another is taken from single points of the same method, on slabs as wide as one repeat of the ending, which have those far faces, as the potential relaxed them, under the same top. Band edges are those of the unstrained bulk crystals in HSE06, plus any spin–orbit shift, lined up by the atoms' potentials in each slab's middle, and followed to the interface along any field there. The spin–orbit shifts of Cu₂ZnSnSe₄ are HSE06's own, on that build. They're how far the whole zone's edges move, against the mean potential, when the coupling is turned on. The spin–orbit shifts of NaYS₂ are from r²SCAN in VASP.", "check_against_measurements": {"summary": "The valence offsets were compared with published measurements on 103 pairs, whatever face was measured, and the conduction offsets on 40, many of them derived from measured gaps. They were 0.91 and 0.93 eV off (root mean square). Half of the valence offsets were within 0.38 eV, but 19 missed by over 1 eV, and the worst by 3.9 eV. Sorted afterwards, those with a face that is said to be made neutral by a partly filled plane, or with a warning of a field, did no better than predicting no change, and those with a gap of over 6 eV were about 1.2 eV off. The work and the dipole are unchecked. About a fifth of the library was added after this comparison: most of its magnets, ordered alloys and semimetals, every crystal of over 24 atoms, and those with Pr, Nd or a noble gas.", "properties": {"valence offset": {"bar": "missed, with a mean error in a change of 0.92 eV, against a bar of 0.35 and 1.76 for predicting no change", "least_change_taken_as_resolved": "0.95 eV"}, "conduction offset": {"bar": "missed, with a mean error in a change of 0.70 eV, against a bar of 0.35 and 1.42 for predicting no change", "least_change_taken_as_resolved": "0.95 eV"}}}, "known_limit": "Our DFT code often warns that a k-mesh, which is shifted off Γ, lacks the crystal's symmetry. For 107 bulk crystals with that warning, the HSE06 gaps were within 0.1 eV of VASP's. Its effect on the slabs is untested.", "warnings": ["Nothing tests how far the two crystals would react in time, or whether this interface could be grown. Other faces, endings or oxygen contents can give very different values."], "caution": "Some of these results are doubtful; see the notes after them.", "substrate": {"formula": "Cu2ZnSnSe4", "space_group": "I-4", "lattice_lengths_A": [5.678, 5.678, 11.33], "face": "(001)", "cells_in_the_ending": 2, "outer_planes_before_relaxing": "CuZn, Se₄ at 1.4 Å, Cu₂Sn₂ at 2.8 Å", "on_the_relaxed_bare_face": "each element's outermost atom lies at a depth of 0.0 Å for Cu, 0.1 Å for Se, 0.4 Å for Zn and 1.7 Å for Sn", "hse06_gap_eV": 0.72, "r2scan_rvv10_gap_without_spin_orbit_coupling_eV": 0.08, "spin_orbit_coupling_included": true, "bare_ionisation_energy_eV": 5.35, "bare_electron_affinity_eV": 4.63}, "film": {"formula": "NaYS2", "space_group": "R-3m", "lattice_lengths_A": [3.959, 3.959, 19.667], "face": "(10-14)", "cells_in_the_ending": 1, "outer_planes_before_relaxing": "NaYS₂, NaYS₂ at 2.9 Å", "on_the_relaxed_bare_face": "each element's outermost atom lies at a depth of 0.0 Å for S, 0.1 Å for Na and 0.3 Å for Y", "note": "The lattice lengths are the unstrained crystal's, and the bare levels the strained film's.", "hse06_gap_eV": 3.18, "r2scan_rvv10_gap_without_spin_orbit_coupling_eV": 2.63, "spin_orbit_coupling_included": true, "bare_ionisation_energy_eV": 5.79, "bare_electron_affinity_eV": 2.61}, "fit": "2 cells of NaYS₂(10-14) on 2 of Cu₂ZnSnSe₄(001), with [1-210] along [110], in 64.5 Å² and 120 atoms; the film is strained by +1.4% and +0.5% in the plane and −0.2% along its normal", "values": {"valence_offset_eV": -1.39, "conduction_offset_eV": 1.07, "work_of_separation_J_per_m2": 0.74, "shortest_distance_across_A": 2.19, "interface_dipole_eV": -0.95, "alignment": "straddling (type I), with the lower conduction edge in Cu₂ZnSnSe₄ and the higher valence edge in Cu₂ZnSnSe₄"}, "standard_errors": {}, "definitions": {"valence_offset_eV": "The film's valence edge less the substrate's.", "conduction_offset_eV": "The film's conduction edge less the substrate's.", "work_of_separation_J_per_m2": "The energy to part the interface into two relaxed slabs, with the film still strained.", "shortest_distance_across_A": "The shortest distance between an atom of the substrate and one of the film.", "interface_dipole_eV": "How far joining raises the film's levels against the substrate's, from where a common vacuum level puts them."}, "search": ["the learned potential PET-MAD, with D3's dispersion, relaxed 32 placings of 2 pairs of endings, and has a work of separation of 0.82 J/m² for this one", "Cu₂ZnSnSe₄(001) is made neutral by a partly filled outer plane, and ends, before relaxing and in 2 cells of its face, in CuZn, Se₄ at 1.4 Å, Cu₂Sn₂ at 2.8 Å", "NaYS₂ ends, before relaxing and in one cell of its face, in NaYS₂, NaYS₂ at 2.9 Å"], "other_endings": ["in the same DFT with Cu₂ZnSnSe₄ ending in CuSn, Se₄ at 1.5 Å, Cu₂Zn₂ at 2.8 Å, which ranks 0.18 J/m² behind: valence offset −1.98 eV, conduction offset +0.48 eV, dipole −1.85 eV and work of separation 0.77 J/m², with S–Cu nearest across (its joined cell's furthest atom, of Cu, moved 1.09 Å; less sure, for a field in a slab and a rearranged bare slab)"], "bonding": "shortest distance across 2.19 Å (S–Cu, the film's atom first); contacts within 1.17 times their covalent radii and 0.7 Å of both atoms' shortest: S–Cu 1.6 per nm² at 2.19 Å, S–Zn 1.6 per nm² at 2.25 Å, Y–Se 3.1 per nm² at 2.88–2.89 Å, Na–Se 3.1 per nm² at 3.09–3.22 Å", "structure": {"cell_A": [[5.678, 5.678, 0.0], [-5.678, 5.678, 0.0], [0.0, 0.0, 53.76]], "symbols": "Cu Zn Se Se Se Se Cu Sn Cu Sn Se Se Se Se Cu Zn Cu Zn Se Se Se Se Cu Sn Cu Sn Se Se Se Se Cu Zn Cu Zn Se Se Se Se Cu Sn Cu Sn Se Se Se Se Cu Zn Cu Zn Se Se Se Se Cu Sn Cu Sn Se Se Se Se Cu Zn S Na Y S S Na Y S S Na Y S S Na Y S S Na Y S S Na Y S S Na Y S S Na Y S S Na Y S S Na Y S S Na Y S S Na Y S S Na Y S S Na Y S", "substrate_atoms": 64, "positions_from_the_learned_potential_A": [[5.66, 5.68, 6.98], [2.84, 2.85, 7.1], [-1.24, 6.94, 7.01], [1.23, 4.43, 7.01], [4.0, 7.17, 6.92], [-4.01, 4.2, 6.92], [2.98, 5.53, 8.38], [0.25, 8.48, 8.5], [-2.97, 5.83, 8.38], [-0.25, 2.88, 8.5], [-1.42, 9.88, 9.94], [1.42, 1.48, 9.94], [-1.63, 4.43, 10.0], [1.63, 6.93, 10.0], [-2.84, 8.52, 11.32], [0.0, 11.36, 11.32], [2.84, 8.52, 11.32], [0.0, 5.68, 11.32], [1.37, 9.84, 12.68], [-1.37, 1.52, 12.68], [1.37, 4.16, 12.68], [-1.37, 7.2, 12.68], [-0.0, 2.84, 14.15], [-2.84, 5.68, 14.15], [-0.0, 8.52, 14.15], [2.84, 5.68, 14.15], [1.32, 1.47, 15.62], [-1.32, 9.88, 15.62], [1.32, 7.15, 15.62], [-1.32, 4.21, 15.62], [0.0, 11.36, 16.98], [-2.84, 8.52, 16.98], [-0.0, 5.68, 16.98], [2.84, 8.52, 16.98], [-1.47, 7.0, 18.34], [1.47, 4.36, 18.34], [4.21, 7.0, 18.34], [-4.21, 4.36, 18.34], [2.84, 5.68, 19.82], [-0.0, 8.52, 19.82], [-2.84, 5.68, 19.82], [0.0, 2.84, 19.82], [4.16, 4.31, 21.29], [-4.16, 7.04, 21.29], [-1.52, 4.31, 21.29], [1.52, 7.04, 21.29], [-2.83, 8.51, 22.65], [-5.67, 5.68, 22.65], [2.84, 8.52, 22.64], [-0.01, 5.69, 22.66], [1.39, 9.85, 24.0], [-1.4, 1.48, 23.98], [1.3, 4.1, 23.97], [-1.37, 7.19, 24.03], [-0.1, 2.76, 25.54], [-2.95, 5.78, 25.52], [-0.04, 8.58, 25.47], [2.9, 5.48, 25.41], [1.53, 1.78, 26.95], [-1.14, 10.06, 26.95], [1.4, 7.12, 26.81], [-1.32, 4.31, 26.95], [0.67, 5.19, 27.95], [-2.24, 2.27, 27.77], [0.88, 4.76, 46.84], [0.96, 1.84, 46.73], [-1.78, 4.58, 46.56], [-1.72, 7.37, 46.65], [-1.91, 4.71, 43.93], [1.03, 4.62, 43.94], [-1.84, 7.49, 43.93], [1.1, 1.71, 43.84], [-1.88, 7.52, 41.17], [-1.79, 4.6, 41.11], [1.05, 1.76, 41.11], [1.13, 4.52, 41.04], [0.99, 1.81, 38.37], [-1.77, 7.41, 38.3], [1.07, 4.57, 38.3], [-1.68, 4.49, 38.23], [1.01, 4.63, 35.56], [1.1, 1.71, 35.49], [-1.74, 4.55, 35.49], [-1.65, 7.31, 35.43], [-1.79, 4.6, 32.77], [1.15, 4.5, 32.69], [-1.71, 7.36, 32.69], [1.22, 1.58, 32.56], [-1.7, 7.36, 29.98], [1.16, 7.29, 30.02], [4.04, 4.4, 29.8], [1.3, 4.32, 29.85], [3.72, 7.6, 46.84], [3.8, 4.68, 46.73], [1.06, 7.42, 46.56], [1.12, 10.21, 46.65], [0.93, 7.55, 43.93], [3.86, 7.46, 43.94], [1.0, 10.33, 43.93], [3.94, 4.55, 43.84], [0.96, 10.36, 41.17], [1.05, 7.44, 41.11], [3.88, 4.6, 41.11], [3.97, 7.36, 41.04], [3.83, 4.65, 38.37], [1.07, 10.25, 38.3], [3.91, 7.41, 38.3], [1.16, 7.33, 38.23], [3.85, 7.47, 35.56], [3.94, 4.55, 35.49], [1.1, 7.39, 35.49], [1.19, 10.15, 35.43], [1.05, 7.43, 32.78], [3.98, 7.35, 32.7], [1.13, 10.19, 32.68], [4.07, 4.43, 32.56], [1.12, 10.19, 29.95], [-1.63, 4.52, 30.01], [1.26, 1.56, 29.8], [4.13, 7.21, 29.78]], "relaxed_positions_A": [[5.66, 5.68, 6.98], [2.84, 2.85, 7.1], [-1.24, 6.94, 7.01], [1.23, 4.43, 7.01], [4.0, 7.17, 6.92], [-4.01, 4.2, 6.92], [2.98, 5.53, 8.38], [0.25, 8.48, 8.5], [-2.97, 5.83, 8.38], [-0.25, 2.88, 8.5], [-1.42, 9.88, 9.94], [1.42, 1.48, 9.94], [-1.63, 4.43, 10.0], [1.63, 6.93, 10.0], [-2.84, 8.52, 11.32], [0.0, 11.36, 11.32], [2.84, 8.52, 11.32], [0.0, 5.68, 11.32], [1.37, 9.84, 12.68], [-1.37, 1.52, 12.68], [1.37, 4.16, 12.68], [-1.37, 7.2, 12.68], [0.0, 2.84, 14.15], [-2.84, 5.68, 14.15], [0.0, 8.52, 14.15], [2.84, 5.68, 14.15], [1.32, 1.47, 15.62], [-1.32, 9.88, 15.62], [1.32, 7.15, 15.62], [-1.32, 4.21, 15.62], [0.0, 11.36, 16.98], [-2.84, 8.52, 16.98], [0.0, 5.68, 16.98], [2.84, 8.52, 16.98], [-1.47, 7.0, 18.34], [1.47, 4.36, 18.34], [4.21, 7.0, 18.34], [-4.21, 4.36, 18.34], [2.84, 5.68, 19.82], [0.0, 8.52, 19.82], [-2.84, 5.68, 19.82], [0.0, 2.84, 19.82], [4.16, 4.31, 21.29], [-4.16, 7.04, 21.29], [-1.52, 4.31, 21.29], [1.52, 7.04, 21.29], [-2.82, 8.5, 22.65], [-5.67, 5.68, 22.64], [2.84, 8.52, 22.64], [-0.01, 5.69, 22.66], [1.39, 9.85, 24.0], [-1.4, 1.49, 23.99], [1.32, 4.09, 23.97], [-1.37, 7.19, 24.04], [-0.09, 2.78, 25.51], [-2.96, 5.78, 25.53], [-0.04, 8.57, 25.46], [2.9, 5.5, 25.42], [1.51, 1.78, 26.95], [-1.13, 10.06, 26.96], [1.4, 7.12, 26.82], [-1.31, 4.31, 26.94], [0.68, 5.17, 27.94], [-2.22, 2.26, 27.77], [0.88, 4.76, 46.85], [0.97, 1.84, 46.74], [-1.78, 4.59, 46.57], [-1.72, 7.37, 46.67], [-1.91, 4.72, 43.94], [1.03, 4.62, 43.95], [-1.84, 7.49, 43.94], [1.1, 1.71, 43.86], [-1.88, 7.52, 41.19], [-1.79, 4.6, 41.12], [1.05, 1.76, 41.12], [1.13, 4.52, 41.06], [0.99, 1.82, 38.38], [-1.76, 7.41, 38.32], [1.07, 4.57, 38.32], [-1.68, 4.49, 38.25], [1.02, 4.63, 35.58], [1.1, 1.71, 35.51], [-1.74, 4.55, 35.51], [-1.65, 7.31, 35.44], [-1.78, 4.6, 32.79], [1.15, 4.5, 32.7], [-1.71, 7.36, 32.7], [1.22, 1.58, 32.57], [-1.7, 7.36, 29.98], [1.17, 7.29, 30.03], [4.04, 4.4, 29.8], [1.31, 4.32, 29.86], [3.72, 7.6, 46.85], [3.81, 4.68, 46.74], [1.06, 7.43, 46.57], [1.12, 10.21, 46.67], [0.93, 7.56, 43.94], [3.87, 7.46, 43.95], [1.0, 10.33, 43.94], [3.94, 4.55, 43.86], [0.96, 10.36, 41.19], [1.05, 7.44, 41.12], [3.89, 4.6, 41.12], [3.97, 7.36, 41.06], [3.83, 4.65, 38.38], [1.07, 10.25, 38.32], [3.91, 7.41, 38.32], [1.16, 7.33, 38.25], [3.86, 7.47, 35.58], [3.94, 4.55, 35.51], [1.1, 7.39, 35.51], [1.19, 10.15, 35.44], [1.06, 7.43, 32.79], [3.98, 7.35, 32.71], [1.13, 10.19, 32.69], [4.07, 4.44, 32.57], [1.12, 10.19, 29.95], [-1.62, 4.51, 30.01], [1.26, 1.56, 29.81], [4.13, 7.22, 29.79]], "largest_force_eV_per_A": 0.023}, "notes_on_the_results": {"warnings": ["Cu₂ZnSnSe₄'s bare levels, and so the dipole, are those of its partly filled plane, and may be far from a real surface's. So may the line-up, where the crystals hardly bond.", "Alone, the slab of Cu₂ZnSnSe₄ has rearranged, moving an atom of Zn by 4.1 Å. Its bare levels are that slab's, and the work is measured against it.", "The comparison with measurements ranked the pairs of endings by their works of separation less the learned potential's costs of cutting their faces, and wasn't repeated with this ranking.", "The comparison with measurements had no search of the whole zone, and took every spin–orbit shift from r²SCAN, so it doesn't test how the edges of Cu₂ZnSnSe₄ are found here."]}, "run_times": ["structure search with the learned potential PET-MAD and D3 (120 atoms): 268 s on 16 vCPUs (AMD EPYC).", "r²SCAN+rVV10 potentials and edges of a bulk crystal in our DFT code, 2 runs (4 to 8 atoms): 6 to 9 s each on 16 vCPUs (AMD EPYC).", "HSE06 band edges of a bulk crystal in our DFT code, 2 runs (4 to 8 atoms): 6 to 23 s each on 16 vCPUs (AMD EPYC, Intel Xeon).", "r²SCAN+rVV10 relaxation of a slab in our DFT code, 5 runs (56 to 120 atoms): 26 to 296 s each on 16 vCPUs (AMD EPYC, Intel Xeon).", "r²SCAN+rVV10 single point of a slab in our DFT code, 5 runs (56 to 120 atoms): 62 to 448 s each on 16 vCPUs (Intel Xeon).", "r²SCAN+rVV10 single points of two or three slabs that differ in their far faces, for the ranking, in our DFT code (64 to 80 atoms): 657 s on 16 vCPUs (Intel Xeon).", "HSE06 band edges of Cu₂ZnSnSe₄, at listed points and over the zone, in our DFT code (8 atoms): 16 s on 16 vCPUs (AMD EPYC).", "HSE06 band edges of Cu₂ZnSnSe₄ over the zone, without and with spin–orbit coupling, each started from r²SCAN, in our DFT code (8 atoms): 211 s on 16 vCPUs (Intel Xeon).", "HSE06 band edges of NaYS₂, at listed points and over the zone, in our DFT code (4 atoms): 10 s on 16 vCPUs (AMD EPYC)."]}